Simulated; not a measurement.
{"formula": "Lu3SbO7", "space_group": "P-1", "property": "orbital make-up of the electronic states", "method": {"name": "r²SCAN, with Löwdin's projections of the states", "program": "our DFT code", "known_error": "In our tests on 61 crystals, our DFT code and VASP agreed within 0.05 eV on a centre and 1 point on a share nine times in ten, but another choice of orbitals often changes a share by 10 to 60% of itself, and typically moves a centre by 0.1 eV, or by 0.3 for an early metal's d and 0.7 for a metal's p."}, "notes": ["Our DFT code projects the states on free atoms' orbitals, made orthogonal by Löwdin's method, and our own script averages over energy, so counts and shares are approximate.", "A shell's centre is the mean energy of the middle 80% of its filled states, over all its element's atoms, and its marks are the means around their 10% and 90% points. Its count includes its share of the bonds, so a formally empty shell has one too.", "What a shell has below the lowest energy that is counted, as in the 2s bands of N, O and F, is left out, so its count can be short.", "Energies are from the valence-band top, and states are counted down to −12 eV, or −17 for Sb 5s. A shell may have gaps between its marks, so its centre is a mean and needn't be a level. Weight in a distant band can pull a mark far out, and the centre too.", "The shares of the highest filled and the lowest empty state are means over any states that are degenerate with them. Those within 0.3 eV can differ, since a flatter band nearby can outweigh that state.", "The d shell of Lu is wide enough to take in part of the neighbours' states, so its weight in the filled states can be too high.", "r²SCAN puts Lu's filled 4f levels too high, so their centre is too shallow, and their share of the highest filled states can be too high.", "These states are calculated without spin–orbit coupling, which would split Lu 4f and Sb 5p.", "The remaining notes are on the crystal's structure and ground state.", "The gap in r²SCAN is typically 20 to 30% too narrow, by our tests.", "With spin–orbit coupling a gap in r²SCAN is usually too narrow, so it needn't be nearer the real one than the gap without."], "caution": "Some of these results are doubtful; see the notes after them.", "values": {"filled_shells": {"Lu 5d": {"electrons_per_atom": 1.2, "centre_eV": -2.8, "lower_mark_eV": -4.7, "upper_mark_eV": -1.1}, "Lu 4f": {"electrons_per_atom": 14.0, "centre_eV": -1.86, "lower_mark_eV": -2.4, "upper_mark_eV": -1.2}, "Sb 5s": {"electrons_per_atom": 0.7, "centre_eV": -8.17, "lower_mark_eV": -9.0, "upper_mark_eV": -5.1}, "Sb 5p": {"electrons_per_atom": 1.1, "centre_eV": -4.91, "lower_mark_eV": -6.6, "upper_mark_eV": -2.9}, "O 2p": {"electrons_per_atom": 5.0, "centre_eV": -2.43, "lower_mark_eV": -4.9, "upper_mark_eV": -0.7}}, "shares_within_0.3_eV_of_the_valence_band_top_percent": {"O 2p": 74, "Lu 4f": 21, "Lu 5d": 2, "the rest": 2}, "shares_within_0.3_eV_of_the_conduction_band_bottom_percent": {"Sb 5s": 27, "O 2p": 24, "Lu 5d": 5, "the rest": 43}, "shares_of_the_highest_filled_state_percent": {"O 2p": 76, "Lu 4f": 20, "Lu 5d": 2, "the rest": 2}, "shares_of_the_lowest_empty_state_percent": {"Sb 5s": 25, "O 2p": 20, "Lu 5d": 4, "the rest": 51}}, "structure": {"cell": {"a": 6.273, "b": 6.332, "c": 7.398, "alpha": 73.26, "beta": 89.72, "gamma": 81.72}, "sites": [["Lu", "2i", 0.2652, 0.4672, 0.3885], ["Lu", "2i", 0.2661, 0.4627, 0.8841], ["Lu", "2i", 0.4592, 0.9944, 0.2509], ["Sb", "1a", 0, 0, 0], ["Sb", "1b", 0, 0, 0.5], ["O", "2i", 0.0705, 0.663, 0.6139], ["O", "2i", 0.0759, 0.6762, 0.043], ["O", "2i", 0.1038, 0.9299, 0.2682], ["O", "2i", 0.2919, 0.0651, 0.5178], ["O", "2i", 0.2934, 0.0692, 0.9508], ["O", "2i", 0.4436, 0.3494, 0.1663], ["O", "2i", 0.457, 0.3605, 0.6574]], "relaxed_in": "r²SCAN", "starting_structure": "a guess, made by putting other elements into another crystal's structure, and relaxing or resizing it with learned potentials"}, "ground_state": {"method": "r²SCAN", "program": "our DFT code", "energy_above_hull_meV_per_atom": 0, "magnetic_order": "none"}, "notes_on_the_results": {"notes": ["The rest of the states lies in shells that aren't named, such as most elements' outer s, or in no orbital, as between the atoms. At the conduction-band bottom it is so large that the named shells are a poor description. Most metals' empty p shells aren't projected on, so their neighbours' counts and shares take in part of that weight.", "The remaining notes are on the crystal's structure and ground state.", "The ground state's band edges weren't searched for again with spin–orbit coupling, so its gap with that may be too wide."]}, "run_times": {"this_property": ["Our DFT code, r²SCAN single point with density of states (22 atoms, 80 k-points, 720-point k-mesh for the density of states): 3.6 min on 16 vCPUs (Intel Xeon)."]}}